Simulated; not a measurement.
{"formula": "Ba4GdSbO8", "space_group": "Cmmm", "property": "effective masses", "method": {"name": "r²SCAN without spin–orbit coupling or phonons, as the bare bands' conductivity masses, averaged over each edge's carriers at 300 K", "program": "The DFT code and BoltzTraP2 26.3.1", "known_error": "We have no test on magnets or on bands as narrow as its holes', whose masses depend strongly on the functional, and whose real carriers often hop as small polarons."}, "notes": ["A carrier's mass is the harmonic mean over directions.", "The distance to the next band is the least at one k-point, among the states within 0.1 eV of the edge.", "A density-of-states mass is that of one band with both spins which would hold as many carriers.", "The moments are held in their order, which a real crystal may have lost at 300 K. Another order, even of nearly the same energy, can halve or double a heavy mass.", "Coordinates of k are in the reciprocal axes of the conventional cell.", "The remaining notes are on the crystal's structure and ground state.", "The gap in r²SCAN is typically 20 to 30% too narrow, by our tests.", "r²SCAN can choose the wrong magnetic order, or give one to a crystal that really has none."], "caution": "The crystal's structure or ground state is in some doubt; see the notes after the results.", "structure": {"cell": {"a": 5.972, "b": 13.518, "c": 6.008}, "sites": [["Ba", "4i", 0, 0.3533, 0], ["Ba", "4j", 0, 0.1486, 0.5], ["Gd", "2a", 0, 0, 0], ["Sb", "2c", 0.5, 0, 0.5], ["O", "4i", 0, 0.1681, 0], ["O", "4j", 0, 0.3493, 0.5], ["O", "8o", 0.2633, 0, 0.2693]], "relaxed_in": "r²SCAN", "starting_structure": "a guess, made by putting other elements into another crystal's structure, and relaxing or resizing it with learned potentials"}, "values": {"electron_mass_mₑ": 0.57, "electron_masses_by_direction_mₑ": {"along a": 0.5, "along c": 0.51, "along b": 0.8}, "electron_density_of_states_mass_mₑ": 0.57, "effective_density_of_conduction_states_at_300_K_per_cm3": 1.1e+19, "conduction_bottom_at": "zone-boundary point k = (0, 1, 0)", "distance_to_the_next_conduction_band_of_its_spin_eV": 0.67, "distance_to_the_conduction_bottom_of_the_other_spin_eV": 0.0, "hole_mass_mₑ": 5.0, "hole_masses_by_direction_mₑ": {"along b": 2.2, "along a": 12, "along c": 17}, "hole_density_of_states_mass_mₑ": 3.4, "effective_density_of_valence_states_at_300_K_per_cm3": 1.6e+20, "valence_top_at": "zone-boundary point k = (0, 0, 0.5)", "distance_to_the_next_valence_band_of_its_spin_eV": 0.39, "distance_to_the_valence_top_of_the_other_spin_eV": 0.3}, "ground_state": {"method": "r²SCAN", "program": "dft", "energy_above_hull_meV_per_atom": 0, "magnetic_order": "ferromagnetic", "kind_of_order_is_decided_in_this_method": false}, "notes_on_the_results": {"notes": ["The remaining notes are on the crystal's structure and ground state.", "The magnetic order is undecided, since the lowest states are too close to rank with confidence.", "The gap depends on the order: in r²SCAN and on the same k-points, another state, with opposed spins and no net moment, has a gap that is 0.05 eV wider."]}, "run_times": {"this_property": ["r²SCAN single point with band energies, 6 runs (14 atoms, 192 k-points, spin-polarised): from 10 s (bands at 4 k-points) to 33 s (bands at 185 k-points) on 16 vCPUs, summing to 2.1 min.", "BoltzTraP2, band interpolation and Boltzmann transport (14 atoms, 5 bands, 397 irreducible k-points): 15 s on 4 vCPUs (AMD EPYC).", "Together these used 34 vCPU-minutes."]}}